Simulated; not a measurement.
{"material": "P2₁/m ZrSe₃(001) on I-42d ZnGeP₂(110)", "family": "junctions of semiconductors and insulators", "design": {"substrate": "ZnGeP2", "film": "ZrSe3", "fit": 1}, "method": "One abrupt interface between two stoichiometric slabs in vacuum, at 0 K, with the film strained to the substrate. Indices are on the axes of each space group's standard setting. Each crystal was relaxed beforehand in r²SCAN+rVV10 in VASP. The learned potential PET-MAD ranked its faces and endings, and with D3 chose the arrangement, and but for magnetic metals and some other magnets set the film's thinning and inner displacements and each slab's far face, which DFT holds as they are. r²SCAN+rVV10 in our DFT code (PAW, 480 eV, dipole correction) relaxed up to 6 Å on each side of the interface, and the same atoms of each slab alone, for up to three pairs of endings. The values are those of the pair with the highest work of separation less the cost of its two cuts, which is the potential's less what the bare slabs gain in DFT. Band edges are those of the unstrained bulk crystals in HSE06, plus any spin–orbit shift from r²SCAN in VASP, lined up by the atoms' potentials in each slab's middle, and followed to the interface along any field there.", "check_against_measurements": {"summary": "The valence offsets were compared with published measurements on 103 pairs, whatever face was measured, and the conduction offsets on 40, many of them derived from measured gaps. They were 0.91 and 0.93 eV off (root mean square). Half of the valence offsets were within 0.38 eV, but 19 missed by over 1 eV, and the worst by 3.9 eV. Sorted afterwards, those with a face that is said to be made neutral by a partly filled plane, or with a warning of a field, did no better than predicting no change, and those with a gap of over 6 eV were about 1.2 eV off. The work and the dipole are unchecked. About a fifth of the library was added after this comparison: most of its magnets, ordered alloys and semimetals, every crystal of over 24 atoms, and those with Pr, Nd or a noble gas.", "properties": {"valence offset": {"bar": "missed, with a mean error in a change of 0.92 eV, against a bar of 0.35 and 1.76 for predicting no change", "least_change_taken_as_resolved": "0.95 eV"}, "conduction offset": {"bar": "missed, with a mean error in a change of 0.70 eV, against a bar of 0.35 and 1.42 for predicting no change", "least_change_taken_as_resolved": "0.95 eV"}}}, "known_limit": "Our DFT code often warns that a k-mesh, which is shifted off Γ, lacks the crystal's symmetry. For 107 bulk crystals with that warning, the HSE06 gaps were within 0.1 eV of VASP's. Its effect on the slabs is untested.", "warnings": ["Nothing tests how far the two crystals would react in time, or whether this interface could be grown. Other faces, endings or oxygen contents can give very different values."], "caution": "Some of these results are doubtful; see the notes after them.", "substrate": {"formula": "ZnGeP2", "space_group": "I-42d", "lattice_lengths_A": [5.432, 5.432, 10.681], "face": "(110)", "cells_in_the_ending": 1, "outer_planes_before_relaxing": "ZnGeP₂, ZnGeP₂ at 1.9 Å", "on_the_relaxed_bare_face": "each element's outermost atom lies at a depth of 0.0 Å for P, 0.7 Å for Zn and 0.8 Å for Ge", "hse06_gap_eV": 1.87, "r2scan_rvv10_gap_without_spin_orbit_coupling_eV": 1.39, "spin_orbit_coupling_included": true, "bare_ionisation_energy_eV": 5.7, "bare_electron_affinity_eV": 3.83}, "film": {"formula": "ZrSe3", "space_group": "P2_1/m", "lattice_lengths_A": [5.418, 3.761, 9.544], "face": "(001)", "cells_in_the_ending": 1, "outer_planes_before_relaxing": "Se₂, Zr at 1.7 Å, Se at 2.6 Å", "on_the_relaxed_bare_face": "each element's outermost atom lies at a depth of 0.0 Å for Se and 1.6 Å for Zr", "note": "The lattice lengths are the unstrained crystal's, and the bare levels the strained film's.", "hse06_gap_eV": 0.95, "r2scan_rvv10_gap_without_spin_orbit_coupling_eV": 0.56, "spin_orbit_coupling_included": true, "bare_ionisation_energy_eV": 5.72, "bare_electron_affinity_eV": 4.78}, "fit": "2 cells of ZrSe₃(001) on 1 of ZnGeP₂(110), with [1-10] along [1-11], in 41.0 Å² and 96 atoms; the film is strained by +2.1% and −1.4% in the plane and +0.1% along its normal", "values": {"valence_offset_eV": -0.52, "conduction_offset_eV": -1.44, "work_of_separation_J_per_m2": 0.34, "shortest_distance_across_A": 3.09, "interface_dipole_eV": -0.5, "alignment": "staggered (type II), with the lower conduction edge in ZrSe₃ and the higher valence edge in ZnGeP₂"}, "standard_errors": {"valence_offset_eV": 0.2, "conduction_offset_eV": 0.2, "interface_dipole_eV": 0.2}, "definitions": {"valence_offset_eV": "The film's valence edge less the substrate's.", "conduction_offset_eV": "The film's conduction edge less the substrate's.", "work_of_separation_J_per_m2": "The energy to part the interface into two relaxed slabs, with the film still strained.", "shortest_distance_across_A": "The shortest distance between an atom of the substrate and one of the film.", "interface_dipole_eV": "How far joining raises the film's levels against the substrate's, from where a common vacuum level puts them.", "standard_errors": "Rough allowances for tied endings, a field in a slab, charge in r²SCAN's bands or a semimetal's gap on the k-mesh. They aren't statistical, and leave out the method's own error."}, "search": ["the learned potential PET-MAD, with D3's dispersion, relaxed 32 placings, and has a work of separation of 0.40 J/m² for this one", "ZnGeP₂ ends, before relaxing and in one cell of its face, in ZnGeP₂, ZnGeP₂ at 1.9 Å", "ZrSe₃ ends, before relaxing and in one cell of its face, in Se₂, Zr at 1.7 Å, Se at 2.6 Å"], "other_endings": [], "bonding": "shortest distance across 3.09 Å (Se–Zn, the film's atom first); contacts within 1.17 times their covalent radii and 0.7 Å of both atoms' shortest: none", "structure": {"cell_A": [[6.579, 0.0, 0.0], [-2.093, 6.237, 0.0], [0.0, 0.0, 64.0]], "symbols": "P Zn Ge P P Zn Ge P P Zn Ge P P Zn Ge P P Zn Ge P P Zn Ge P P Zn Ge P P Zn Ge P P Zn Ge P P Zn Ge P P Zn Ge P P Zn Ge P Se Se Zr Se Se Zr Se Se Se Se Zr Se Se Zr Se Se Se Se Zr Se Se Zr Se Se Se Se Zr Se Se Zr Se Se Se Se Zr Se Se Zr Se Se Se Se Zr Se Se Zr Se Se", "substrate_atoms": 48, "positions_from_the_learned_potential_A": [[3.18, 2.4, 7.34], [5.2, 3.27, 8.05], [3.02, 0.32, 8.07], [-1.11, 5.59, 7.58], [2.27, 5.44, 9.57], [2.29, 3.08, 9.48], [6.55, 0.01, 9.57], [0.05, 2.34, 9.63], [-1.04, 5.46, 11.5], [1.18, 6.23, 11.53], [-1.04, 3.13, 11.53], [3.33, 2.36, 11.51], [0.05, 2.35, 13.42], [0.0, 0.0, 13.44], [2.24, 3.12, 13.44], [2.27, 5.44, 13.45], [3.32, 2.33, 15.34], [-1.05, 3.12, 15.36], [3.29, 0.0, 15.36], [-1.0, 5.47, 15.38], [2.29, 5.47, 17.26], [2.24, 3.12, 17.28], [0.0, 0.0, 17.28], [0.03, 2.33, 17.3], [-1.02, 5.44, 19.18], [3.29, 0.0, 19.2], [-1.05, 3.12, 19.2], [3.34, 2.35, 19.22], [0.05, 2.35, 21.1], [0.0, 0.0, 21.12], [2.24, 3.12, 21.12], [2.27, 5.44, 21.14], [3.32, 2.33, 23.03], [5.53, 3.12, 23.04], [3.29, 0.0, 23.04], [-1.0, 5.47, 23.06], [2.29, 5.48, 24.94], [2.24, 3.11, 24.98], [0.0, 0.01, 24.97], [0.02, 2.33, 24.96], [-1.0, 5.45, 26.86], [1.23, 6.21, 26.93], [5.53, 3.12, 26.89], [3.34, 2.33, 26.92], [-0.05, 2.44, 28.85], [6.35, 0.09, 28.57], [2.05, 3.37, 28.54], [2.12, 5.56, 28.98], [3.9, 4.23, 56.65], [1.47, 5.99, 56.66], [3.73, 2.0, 55.04], [5.9, 0.44, 54.02], [2.61, 0.44, 53.07], [2.69, 5.12, 52.07], [5.0, 1.19, 50.45], [-1.88, 5.93, 50.42], [2.72, 0.47, 47.2], [2.41, 5.2, 47.17], [4.72, 1.28, 45.56], [-1.78, 5.96, 44.56], [1.51, 5.96, 43.58], [3.68, 4.41, 42.59], [5.99, 0.48, 40.98], [3.44, 2.1, 40.94], [1.61, 5.99, 37.72], [3.4, 4.49, 37.69], [5.71, 0.57, 36.08], [3.54, 2.14, 35.07], [2.5, 5.25, 34.1], [2.42, 0.56, 33.11], [-1.66, 5.88, 31.33], [4.56, 1.41, 31.64], [1.66, 1.12, 56.65], [-0.78, 2.87, 56.66], [-0.6, 5.12, 55.04], [1.57, 3.55, 54.02], [4.86, 3.55, 53.07], [0.45, 2.0, 52.07], [0.66, 4.31, 50.45], [2.46, 2.81, 50.42], [4.96, 3.59, 47.2], [0.17, 2.08, 47.17], [0.39, 4.4, 45.56], [2.56, 2.84, 44.56], [-0.74, 2.84, 43.58], [1.44, 1.29, 42.59], [1.65, 3.6, 40.98], [-0.89, 5.22, 40.94], [-0.63, 2.88, 37.72], [1.15, 1.37, 37.69], [1.38, 3.69, 36.08], [-0.8, 5.25, 35.07], [0.26, 2.13, 34.1], [4.66, 3.7, 33.11], [2.66, 2.75, 31.31], [0.23, 4.51, 31.66]], "relaxed_positions_A": [[3.18, 2.4, 7.34], [5.2, 3.27, 8.05], [3.02, 0.32, 8.07], [-1.11, 5.59, 7.58], [2.27, 5.44, 9.57], [2.29, 3.08, 9.48], [6.55, 0.01, 9.57], [0.05, 2.34, 9.63], [-1.04, 5.46, 11.5], [1.18, 6.23, 11.53], [-1.04, 3.13, 11.53], [3.33, 2.36, 11.51], [0.05, 2.35, 13.42], [0.0, 0.0, 13.44], [2.24, 3.12, 13.44], [2.27, 5.44, 13.45], [3.32, 2.33, 15.34], [-1.05, 3.12, 15.36], [3.29, 0.0, 15.36], [-1.0, 5.47, 15.38], [2.29, 5.47, 17.26], [2.24, 3.12, 17.28], [0.0, 0.0, 17.28], [0.03, 2.33, 17.3], [-1.02, 5.44, 19.18], [3.29, 0.0, 19.2], [-1.05, 3.12, 19.2], [3.34, 2.35, 19.22], [0.05, 2.35, 21.1], [0.0, 0.0, 21.12], [2.24, 3.12, 21.12], [2.27, 5.44, 21.14], [3.32, 2.33, 23.03], [5.53, 3.12, 23.04], [3.29, 0.0, 23.04], [-1.0, 5.47, 23.06], [2.29, 5.47, 24.95], [2.22, 3.11, 24.95], [-0.0, 0.01, 24.95], [0.01, 2.34, 24.97], [-1.01, 5.46, 26.85], [1.22, 6.2, 26.93], [5.51, 3.13, 26.89], [3.32, 2.32, 26.91], [-0.06, 2.48, 28.86], [6.3, 0.15, 28.48], [2.0, 3.43, 28.42], [2.11, 5.56, 29.02], [3.93, 4.22, 56.76], [1.49, 5.98, 56.76], [3.76, 1.98, 55.15], [5.93, 0.42, 54.13], [2.64, 0.42, 53.18], [2.72, 5.1, 52.17], [5.03, 1.17, 50.56], [-1.85, 5.91, 50.52], [2.74, 0.45, 47.31], [2.43, 5.18, 47.27], [4.75, 1.27, 45.66], [-1.75, 5.94, 44.67], [1.53, 5.95, 43.69], [3.7, 4.39, 42.69], [6.01, 0.46, 41.08], [3.47, 2.08, 41.05], [1.64, 5.98, 37.83], [3.42, 4.47, 37.8], [5.74, 0.56, 36.18], [3.56, 2.12, 35.19], [2.53, 5.23, 34.22], [2.45, 0.55, 33.22], [-1.61, 5.84, 31.42], [4.61, 1.38, 31.76], [1.68, 1.1, 56.76], [-0.75, 2.86, 56.76], [-0.58, 5.1, 55.15], [1.59, 3.54, 54.13], [4.88, 3.54, 53.18], [0.47, 1.98, 52.17], [0.69, 4.29, 50.56], [2.48, 2.8, 50.52], [4.99, 3.57, 47.31], [0.19, 2.07, 47.27], [0.41, 4.38, 45.66], [2.59, 2.83, 44.67], [-0.71, 2.83, 43.69], [1.46, 1.27, 42.69], [1.68, 3.58, 41.08], [-0.87, 5.2, 41.05], [-0.6, 2.86, 37.83], [1.18, 1.36, 37.8], [1.4, 3.67, 36.18], [-0.78, 5.24, 35.19], [0.28, 2.11, 34.22], [4.69, 3.68, 33.21], [2.7, 2.72, 31.45], [0.28, 4.49, 31.8]], "largest_force_eV_per_A": 0.019}, "notes_on_the_results": {"warnings": ["In r²SCAN's narrower gaps the two crystals' bands overlap, so charge that passes between them may make the offsets too small."]}, "run_times": ["structure search with the learned potential PET-MAD and D3 (96 atoms): 124 s on 16 vCPUs (Intel Xeon).", "r²SCAN+rVV10 potentials and edges of a bulk crystal in our DFT code, 2 runs (8 atoms): 5 to 10 s each on 16 vCPUs (AMD EPYC).", "HSE06 band edges of a bulk crystal in our DFT code, 2 runs (8 atoms): 9 to 21 s each on 16 vCPUs (AMD EPYC).", "r²SCAN+rVV10 relaxation of a slab in our DFT code, 3 runs (48 to 96 atoms): 72 to 362 s each on 16 vCPUs (AMD EPYC, Intel Xeon).", "r²SCAN+rVV10 single point of a slab in our DFT code, 3 runs (48 to 96 atoms): 29 to 157 s each on 16 vCPUs (AMD EPYC)."]}